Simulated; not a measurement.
{"capacitor": "A film of wurtzite Al₀.₆₇Sc₀.₃₃N (0001), 8 cation planes thick, at the polar bulk's lattice, between Al(111) electrodes, polarised upwards, with one N moved from the film's outermost layer into the electrode at the top face", "model": "It's a periodic stack at 0 K, which starts as one domain with abrupt, coherent interfaces, though the search may move their outermost anions. One slab of the electrode joins the film's top to the next image's bottom, which shorts the capacitor. The cell's area is 55.3 Å², each plane has 6 of the film's cations, and the electrodes are strained onto it. The alloy is one ordered arrangement, with the same composition in every layer, and its rarer cations in zigzag chains of neighbours across the film, so its gap can differ from a random alloy's. Unless a change is named, the film starts stoichiometric, in whole bilayers. Polarisation is counted from the flat, layered form's, so it points to the metal-polar face.", "method": "Plane-wave PAW DFT in VASP 6.6.1 at 520 eV, with 3 irreducible k-points, Gaussian smearing of 0.15 eV and no spin. For each face the learned potential PET-MAD proposed structures, from a basin-hopping search of the registry and the outermost atoms' places, at one orientation of the electrode. Where it found several low ones, they were ranked by three DFT steps each, in a film of 6 cation planes whose middle was held as in the bulk. The whole stack's atoms and its third cell vector were then relaxed in r²SCAN+rVV10, with PET-MAD proposing the steps. Every other method is a single point on that structure. In that relaxed stack PET-MAD tried 6 anions to take and 24 places for the atom. After three DFT steps its best starts had 0.07 eV, 0.00 eV and 0.11 eV over the one that was relaxed in r²SCAN+rVV10, as a neutral cell. The defect repeats every 55 Å² (1.8×10¹⁴ cm⁻²), with its nearest image 5.6 Å away. A defect can trade electrons with the electrodes, and a charged one is then a sheet of charge, which can cost more than a dilute one would. No atom enters or leaves the cell. Where atoms took each other's sites, the defect is given where it ended. The emptied site is carried with the cation planes beside it. The bands' shifts are those of the electrostatic potential at the cations. A barrier is the distance from the Fermi level to the film's band edge, extrapolated to its outermost cations along the straight line of the electrostatic potential at its middle's atoms, whose slope is the field. In a polar (001) fluorite that line is fitted with a tail from each face, which falls to 31% a plane, so its field is the one that the middle would have without the faces' distortions. r²SCAN+rVV10's edges are those of a crystal that repeats the film's middle, on a Γ-centred mesh and without spin–orbit coupling. A layer's offset is null where it lacks a fifth or more of the bulk's anions.", "known_errors": "These energies have no measured values to be checked against. Faces of nearly the same energy can have very different barriers, and the search can miss a lower one. Between HfO₂, Hf₀.₅Zr₀.₅O₂ and ZrO₂ on one electrode, beyond the usual shift between those films, 30% of the barriers differed by over 0.25 eV (14% of their mean), and the worst by 2.5 eV, which can reverse the change on switching. So such a difference may come from the face that was found, and not from the film or electrode.", "numerical_checks": "The relaxation took 4 DFT points, and left a largest force of 0.013 eV/Å. A single point with spin ended with no moment over 0.05 µB.", "the_film's_bulk": {"lattice": "stress-free", "atoms_in_its_cell": 12, "that_cell's_r²SCAN+rVV10_edges_A": [5.636, 5.657, 4.96], "angles_deg": [90.0, 90.0, 119.9], "gaps_eV": {"r²SCAN+rVV10": 3.28, "PBEsol": 2.8, "LDA": 2.75, "RPBE": 2.94, "TASK": 3.93, "HSE06": 4.2}, "the_polar_phase's_r²SCAN+rVV10_polarisation_across_the_film_uC_per_cm2": 106.3, "its_PBEsol_optical_permittivity": 5.7}, "the_electrodes": {"crystal": "fcc Al", "face": "Al(111)", "r²SCAN+rVV10_bulk_a_b_c_A": [3.984, 3.984, 3.984], "principal_strains_to_fit_the_film_percent": [0.5, 0.0], "atomic_planes": 5, "atoms_in_its_first_plane": {"Al": 8}}, "energy_to_make_it_eV": {"r²SCAN+rVV10": 2.66, "PBEsol": 2.38, "LDA": 2.3, "RPBE": 2.54, "the_methods_agree_in_sign": "yes", "PBEsol_on_a_finer_k-mesh": 2.47}, "without_the_defect": {"outcome": "It stays polar, with 101% of the bulk's polarisation across its middle.", "r²SCAN+rVV10_barriers_at_the_bottom_and_top_eV": {"for_electrons": [0.99, 1.13], "for_holes": [2.35, 2.22]}, "r²SCAN+rVV10_upward_field_MV_per_cm": 0.8}, "r²SCAN+rVV10_surroundings": {"the_emptied_site": {"height_above_the_bottom_cation_plane_A": 16.89, "its_nearest_atoms_before_A": "Al 1.89; Al 1.89; Sc 2.11; Sc 2.11", "and_after_A": "Al 1.91; Al 1.99; Sc 2.13; Sc 2.21"}, "the_moved_or_added_atom": {"height_above_the_bottom_cation_plane_A": 23.11, "its_nearest_atoms_A": "Al 1.86; Al 1.86; Al 1.86; Al 1.86", "Bader_charge_e": -2.46, "depth_past_the_electrode's_first_plane_of_metal_A": 3.04}, "electrons_that_the_electrode's_own_atoms_gain_at_the_bottom_and_top_by_Bader": [-0.24, -2.2], "cation_planes_from_the_bottom": {"height_A": [0.0, 2.5, 4.99, 7.46, 9.94, 12.42, 14.88, 17.46], "cations'_offset_above_their_layer's_anions_A": [0.48, 0.5, 0.51, 0.5, 0.5, 0.5, 0.49, 0.58], "that_offset_in_the_bulk_A": [0.5, 0.5, 0.5, 0.5, 0.5, 0.5, 0.5, 0.5], "states_at_the_Fermi_level_per_eV_and_cation": [0.032, 0.0042, 0.00062, 0.00016, 0.00036, 0.0017, 0.013, 0.087], "cations'_mean_Bader_charge_e": [2.22, 2.23, 2.22, 2.23, 2.23, 2.22, 2.21, 1.72], "that_offset_without_the_defect_A": [0.49, 0.51, 0.51, 0.51, 0.51, 0.5, 0.5, 0.54], "the_defect's_shift_of_the_bands_against_the_Fermi_level_eV": [-0.04, -0.06, -0.09, -0.12, -0.16, -0.18, -0.2, -0.12]}}, "r²SCAN+rVV10_structure": {"formula": "Sc16N48Al72", "cell_A": [[5.636, 0.0, 0.0], [0.0, 9.81, 0.0], [-2.546, 2.611, 32.278]], "only_these_atoms_are_printed": "those within 4.5 Å of the defect", "the_emptied_site_x_y_z_A": [5.46, 0.03, 16.89], "atoms_x_y_z_A": "N 1.76 6.73 14.34; N 1.77 3.12 14.35; N 4.58 1.81 14.35; N 4.58 8.03 14.35; N 2.01 0.02 14.50; Sc 5.56 0.02 14.69; Al 5.63 3.26 14.95; Al 5.63 6.58 14.96; Al 2.80 8.16 14.96; Al 2.81 1.69 14.98; N 0.05 3.16 16.84; N 0.06 6.68 16.85; N 2.87 8.08 16.85; N 2.89 1.78 16.88; Al 1.86 3.30 17.40; Al 4.68 8.17 17.41; Al 1.87 6.57 17.42; Sc 1.87 0.02 17.48; Al 4.68 1.74 17.54; Al 0.23 1.02 19.96; Al 4.50 8.34 20.06; Al 1.62 8.30 20.08; Al 3.03 0.96 20.12; Al 0.25 5.86 20.14; Al 4.44 0.25 22.34; Al 0.25 2.63 22.35; Al 3.07 7.48 22.36; Al 1.68 5.05 22.41; Al 0.26 7.42 22.44; Al 1.73 0.20 22.44; Al 4.47 5.07 22.45; Al 3.07 2.62 22.50; N 0.23 9.15 23.11; Al 3.08 9.19 24.79; Al 1.67 6.65 24.83; Al 4.46 6.65 24.85; Al 1.66 1.83 24.87; Al 4.49 1.83 24.88; Al 0.25 9.24 24.97; Al 1.73 8.34 27.09; Al 4.46 8.37 27.12"}, "notes_on_the_results": {"doubts": ["In this stack, the bottom electrode's plane 1, counted from the film, rearranged, with atoms 0.4 Å (rms) from its crystal's sites.", "In the capacitor that it's compared with, the bottom electrode's plane 1, counted from the film, rearranged, with atoms 0.4 Å (rms) from its crystal's sites."]}, "run_times": ["r²SCAN+rVV10 relaxation of the film's bulk crystal in VASP (12 atoms): 1,844 s on 32 vCPUs (AMD EPYC).", "r²SCAN+rVV10, PBEsol, LDA, RPBE, TASK band edges of the film's bulk crystal in VASP (12 atoms): 82 s on 32 vCPUs (Intel Xeon).", "HSE06 band edges of the film's bulk crystal in VASP (12 atoms): 927 s on 32 vCPUs (AMD EPYC).", "r²SCAN+rVV10 Berry phases and PBEsol optical permittivity of the film's bulk crystal in VASP (12 atoms): 672 s on 32 vCPUs (AMD EPYC).", "r²SCAN+rVV10 relaxation of an electrode's bulk crystal in VASP (4 atoms): 194 s on 16 vCPUs (AMD EPYC).", "search for an interface's structure with the learned potential PET-MAD, 2 runs (88 atoms): 438 to 482 s each on 32 vCPUs (Intel Xeon).", "first relaxation of a capacitor with the learned potential PET-MAD, 6 runs (112 to 136 atoms): 15 to 31 s each on 8 vCPUs (AMD EPYC, Intel Xeon).", "r²SCAN+rVV10 relaxation of a capacitor in VASP, with steps from PET-MAD, 9 runs (112 to 136 atoms): 1,036 to 2,783 s each on 32 vCPUs (AMD EPYC, Intel Xeon).", "search for a defect's site with the learned potential PET-MAD (136 atoms): 144 s on 32 vCPUs (AMD EPYC).", "r²SCAN+rVV10 single point of a capacitor in VASP, with Bader charges by critic2, 2 runs (136 atoms): 701 to 1,056 s each on 32 vCPUs (AMD EPYC).", "PBEsol, LDA, RPBE single points of a capacitor in VASP, 2 runs (136 atoms): 621 to 631 s each on 32 vCPUs (AMD EPYC).", "PBEsol single point of a capacitor in VASP, 2 runs (136 atoms): 477 to 577 s each on 32 vCPUs (Intel Xeon).", "r²SCAN+rVV10 single point of a capacitor with spin in VASP, 2 runs (136 atoms): 1,436 to 1,771 s each on 32 vCPUs (Intel Xeon).", "TASK single point of a capacitor in VASP (136 atoms): 753 s on 32 vCPUs (AMD EPYC).", "r²SCAN+rVV10 band edges and Berry phase of a crystal that repeats the film's middle in VASP (12 atoms): 106 s on 32 vCPUs (AMD EPYC)."]}